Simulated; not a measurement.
{"material": "Pm-3m RbHgF₃(110) on I-42d CuAlS₂(110)", "family": "junctions of semiconductors and insulators", "design": {"substrate": "CuAlS2", "film": "RbHgF3", "fit": 1}, "method": "One abrupt interface between two stoichiometric slabs in vacuum, at 0 K, with the film strained to the substrate. Indices are on the axes of each space group's standard setting. Each crystal was relaxed beforehand in r²SCAN+rVV10 in VASP. The learned potential PET-MAD ranked its faces and endings, and with D3 chose the arrangement, and but for magnetic metals and some other magnets set the film's thinning and inner displacements and each slab's far face, which DFT holds as they are. r²SCAN+rVV10 in our DFT code (PAW, 480 eV, dipole correction) relaxed up to 6 Å on each side of the interface, and the same atoms of each slab alone, for up to three pairs of endings. The values are those of the pair with the highest work of separation less the cost of its two cuts, which is the potential's less what the bare slabs gain in DFT. Band edges are those of the unstrained bulk crystals in HSE06, plus any spin–orbit shift from r²SCAN in VASP, lined up by the atoms' potentials in each slab's middle, and followed to the interface along any field there.", "check_against_measurements": {"summary": "The valence offsets were compared with published measurements on 103 pairs, whatever face was measured, and the conduction offsets on 40, many of them derived from measured gaps. They were 0.91 and 0.93 eV off (root mean square). Half of the valence offsets were within 0.38 eV, but 19 missed by over 1 eV, and the worst by 3.9 eV. Sorted afterwards, those with a face that is said to be made neutral by a partly filled plane, or with a warning of a field, did no better than predicting no change, and those with a gap of over 6 eV were about 1.2 eV off. The work and the dipole are unchecked. About a fifth of the library was added after this comparison: most of its magnets, ordered alloys and semimetals, every crystal of over 24 atoms, and those with Pr, Nd or a noble gas.", "properties": {"valence offset": {"bar": "missed, with a mean error in a change of 0.92 eV, against a bar of 0.35 and 1.76 for predicting no change", "least_change_taken_as_resolved": "0.95 eV"}, "conduction offset": {"bar": "missed, with a mean error in a change of 0.70 eV, against a bar of 0.35 and 1.42 for predicting no change", "least_change_taken_as_resolved": "0.95 eV"}}}, "known_limit": "Our DFT code often warns that a k-mesh, which is shifted off Γ, lacks the crystal's symmetry. For 107 bulk crystals with that warning, the HSE06 gaps were within 0.1 eV of VASP's. Its effect on the slabs is untested.", "warnings": ["Nothing tests how far the two crystals would react in time, or whether this interface could be grown. Other faces, endings or oxygen contents can give very different values."], "caution": "Some of these results are doubtful; see the notes after them.", "substrate": {"formula": "CuAlS2", "space_group": "I-42d", "lattice_lengths_A": [5.277, 5.277, 10.446], "face": "(110)", "cells_in_the_ending": 1, "outer_planes_before_relaxing": "CuAlS₂, CuAlS₂ at 1.9 Å", "on_the_relaxed_bare_face": "each element's outermost atom lies at a depth of 0.0 Å for S, 0.9 Å for Cu and 0.9 Å for Al", "hse06_gap_eV": 3.14, "r2scan_rvv10_gap_without_spin_orbit_coupling_eV": 2.24, "spin_orbit_coupling_included": true, "bare_ionisation_energy_eV": 6.41, "bare_electron_affinity_eV": 3.28}, "film": {"formula": "RbHgF3", "space_group": "Pm-3m", "lattice_lengths_A": [4.53, 4.53, 4.53], "face": "(110)", "cells_in_the_ending": 1, "outer_planes_before_relaxing": "F, RbHgF at 1.6 Å (the cut goes through a plane of F₂, and leaves it partly filled, with F)", "on_the_relaxed_bare_face": "each element's outermost atom lies at a depth of 0.0 Å for F, 1.1 Å for Hg and 1.2 Å for Rb", "note": "The lattice lengths are the unstrained crystal's, and the bare levels the strained film's.", "hse06_gap_eV": 2.22, "r2scan_rvv10_gap_without_spin_orbit_coupling_eV": 1.08, "spin_orbit_coupling_included": true, "bare_ionisation_energy_eV": 7.29, "bare_electron_affinity_eV": 5.07}, "fit": "4 cells of RbHgF₃(110) on 3 of CuAlS₂(110), with [1-10] along [1-11], in 116.9 Å² and 260 atoms; the film is strained by +0.9% and −0.1% in the plane and −0.3% along its normal", "values": {"valence_offset_eV": -1.28, "conduction_offset_eV": -2.19, "work_of_separation_J_per_m2": 1.33, "shortest_distance_across_A": 1.7, "interface_dipole_eV": -0.4, "alignment": "staggered (type II), with the lower conduction edge in RbHgF₃ and the higher valence edge in CuAlS₂"}, "standard_errors": {"valence_offset_eV": 0.2, "conduction_offset_eV": 0.2, "interface_dipole_eV": 0.2}, "definitions": {"valence_offset_eV": "The film's valence edge less the substrate's.", "conduction_offset_eV": "The film's conduction edge less the substrate's.", "work_of_separation_J_per_m2": "The energy to part the interface into two relaxed slabs, with the film still strained.", "shortest_distance_across_A": "The shortest distance between an atom of the substrate and one of the film.", "interface_dipole_eV": "How far joining raises the film's levels against the substrate's, from where a common vacuum level puts them.", "standard_errors": "Rough allowances for tied endings, a field in a slab, charge in r²SCAN's bands or a semimetal's gap on the k-mesh. They aren't statistical, and leave out the method's own error."}, "search": ["the learned potential PET-MAD, with D3's dispersion, relaxed 32 placings, and has a work of separation of 1.38 J/m² for this one", "CuAlS₂ ends, before relaxing and in one cell of its face, in CuAlS₂, CuAlS₂ at 1.9 Å", "RbHgF₃ ends, before relaxing and in one cell of its face, in F, RbHgF at 1.6 Å (the cut goes through a plane of F₂, and leaves it partly filled, with F)"], "other_endings": [], "bonding": "shortest distance across 1.70 Å (F–Al, the film's atom first); contacts within 1.17 times their covalent radii and 0.7 Å of both atoms' shortest: F–Al 2.6 per nm² at 1.70–1.71 Å, F–Cu 1.7 per nm² at 2.03–2.08 Å, Hg–S 2.6 per nm² at 2.40–2.59 Å, Rb–S 2.6 per nm² at 3.10–3.67 Å", "structure": {"cell_A": [[6.419, 0.0, 0.0], [0.177, 18.218, 0.0], [0.0, 0.0, 53.76]], "symbols": "S Cu Al S S Cu Al S S Cu Al S S Cu Al S S Cu Al S S Cu Al S S Cu Al S S Cu Al S S Cu Al S S Cu Al S S Cu Al S S Cu Al S S Cu Al S S Cu Al S S Cu Al S S Cu Al S S Cu Al S S Cu Al S S Cu Al S S Cu Al S S Cu Al S S Cu Al S S Cu Al S S Cu Al S S Cu Al S S Cu Al S S Cu Al S S Cu Al S S Cu Al S S Cu Al S F Rb Hg F F F Rb Hg F F F Rb Hg F F F Rb Hg F F F Rb Hg F F F Rb Hg F F F Rb Hg F F F Rb Hg F F F Rb Hg F F F Rb Hg F F F Rb Hg F F F Rb Hg F F F Rb Hg F F F Rb Hg F F F Rb Hg F F F Rb Hg F F F Rb Hg F F F Rb Hg F F F Rb Hg F F F Rb Hg F F F Rb Hg F F F Rb Hg F F F Rb Hg F F F Rb Hg F F F Rb Hg F F F Rb Hg F F F Rb Hg F F F Rb Hg F F", "substrate_atoms": 120, "positions_from_the_learned_potential_A": [[5.42, 5.33, 6.96], [2.86, 0.17, 7.87], [5.09, 3.42, 7.88], [3.22, 2.35, 7.34], [0.04, 2.18, 9.14], [0.37, 17.98, 8.98], [2.13, 3.02, 9.17], [2.25, 5.28, 9.24], [3.21, 2.27, 11.03], [5.38, 3.02, 10.99], [3.23, 0.01, 11.03], [5.44, 5.32, 11.06], [2.21, 5.33, 12.88], [2.17, 3.04, 12.9], [6.42, 0.0, 12.9], [6.43, 2.26, 12.93], [5.39, 5.29, 14.74], [3.21, 0.0, 14.77], [5.38, 3.04, 14.77], [3.25, 2.3, 14.79], [0.04, 2.3, 16.61], [6.42, 0.0, 16.64], [2.17, 3.04, 16.64], [2.18, 5.29, 16.66], [3.22, 2.26, 18.48], [5.38, 3.04, 18.5], [3.21, 0.0, 18.5], [5.42, 5.33, 18.53], [2.2, 5.3, 20.32], [2.17, 3.01, 20.38], [0.01, 0.01, 20.38], [6.41, 2.27, 20.43], [5.42, 5.28, 22.2], [3.52, 18.18, 22.36], [5.33, 3.03, 22.29], [3.22, 2.26, 22.28], [0.04, 2.24, 24.16], [6.43, 18.21, 23.78], [2.17, 3.23, 24.05], [1.97, 5.39, 24.17], [3.34, 11.4, 6.96], [0.78, 6.25, 7.87], [3.01, 9.49, 7.88], [1.14, 8.42, 7.34], [4.37, 8.26, 9.14], [4.53, 5.83, 8.98], [6.47, 9.09, 9.17], [0.17, 11.36, 9.24], [1.13, 8.34, 11.03], [3.3, 9.09, 10.99], [1.15, 6.08, 11.03], [3.36, 11.4, 11.06], [0.12, 11.41, 12.88], [6.51, 9.11, 12.9], [4.34, 6.07, 12.9], [4.35, 8.33, 12.93], [3.31, 11.37, 14.74], [1.13, 6.07, 14.77], [3.3, 9.11, 14.77], [1.17, 8.37, 14.79], [4.37, 8.37, 16.61], [4.34, 6.07, 16.64], [6.51, 9.11, 16.64], [6.52, 11.37, 16.66], [1.14, 8.33, 18.48], [3.3, 9.11, 18.5], [1.13, 6.07, 18.5], [3.33, 11.41, 18.53], [0.12, 11.43, 20.36], [6.45, 9.15, 20.3], [4.33, 6.06, 20.38], [4.33, 8.31, 20.37], [3.35, 11.34, 22.18], [1.18, 6.07, 22.21], [3.27, 9.08, 22.23], [1.14, 8.38, 22.13], [4.33, 8.35, 24.08], [4.02, 6.1, 23.73], [6.45, 9.11, 23.95], [0.15, 11.34, 24.2], [1.26, 17.47, 6.96], [5.12, 12.32, 7.87], [0.93, 15.57, 7.88], [5.48, 14.5, 7.34], [2.29, 14.33, 9.14], [2.45, 11.91, 8.98], [4.39, 15.16, 9.17], [4.51, 17.43, 9.24], [5.47, 14.41, 11.03], [1.22, 15.17, 10.99], [5.49, 12.16, 11.03], [1.27, 17.47, 11.06], [4.46, 17.48, 12.88], [4.43, 15.18, 12.9], [2.26, 12.15, 12.9], [2.27, 14.4, 12.93], [1.22, 17.44, 14.74], [5.47, 12.15, 14.77], [1.22, 15.18, 14.77], [5.5, 14.44, 14.79], [2.29, 14.44, 16.61], [2.26, 12.15, 16.64], [4.43, 15.18, 16.64], [4.43, 17.44, 16.66], [5.47, 14.4, 18.48], [1.22, 15.18, 18.5], [5.47, 12.15, 18.5], [1.25, 17.48, 18.53], [4.47, 17.48, 20.36], [4.41, 15.18, 20.36], [2.27, 12.15, 20.38], [2.26, 14.4, 20.36], [1.32, 17.45, 22.15], [5.52, 12.13, 22.34], [1.19, 15.18, 22.22], [5.48, 14.42, 22.22], [2.22, 14.44, 24.01], [2.22, 12.18, 23.91], [4.34, 15.19, 24.03], [4.4, 17.39, 24.33], [0.64, 7.35, 46.8], [1.77, 5.06, 45.54], [5.33, 7.33, 45.66], [5.22, 5.05, 45.16], [3.38, 7.33, 44.79], [0.51, 7.29, 43.81], [5.63, 5.03, 42.37], [2.41, 7.32, 42.63], [2.53, 5.04, 42.5], [0.77, 7.31, 40.99], [3.98, 7.31, 40.99], [2.35, 5.03, 39.39], [5.59, 7.31, 39.39], [5.56, 5.03, 39.39], [3.98, 7.31, 37.8], [0.77, 7.31, 37.8], [5.56, 5.03, 36.2], [2.38, 7.31, 36.2], [2.35, 5.03, 36.2], [0.77, 7.31, 34.61], [3.98, 7.31, 34.61], [2.35, 5.03, 33.01], [5.59, 7.31, 33.01], [5.56, 5.03, 33.01], [3.98, 7.31, 31.41], [0.77, 7.31, 31.41], [5.64, 5.04, 30.1], [2.38, 7.3, 29.85], [2.24, 4.99, 30.03], [0.95, 7.17, 28.08], [4.16, 6.96, 28.46], [2.57, 5.06, 27.22], [5.55, 7.24, 26.66], [5.09, 5.35, 25.79], [0.9, 8.36, 25.2], [0.69, 11.9, 46.8], [1.81, 9.62, 45.54], [5.37, 11.88, 45.66], [5.26, 9.61, 45.16], [3.43, 11.89, 44.79], [0.55, 11.85, 43.81], [5.68, 9.58, 42.37], [2.45, 11.87, 42.63], [2.57, 9.59, 42.5], [0.82, 11.86, 40.99], [4.02, 11.86, 40.99], [2.4, 9.59, 39.39], [5.63, 11.86, 39.39], [5.61, 9.59, 39.39], [4.02, 11.86, 37.8], [0.82, 11.86, 37.8], [5.61, 9.59, 36.2], [2.42, 11.86, 36.2], [2.4, 9.59, 36.2], [0.82, 11.86, 34.61], [4.02, 11.86, 34.61], [2.4, 9.59, 33.01], [5.63, 11.86, 33.01], [5.61, 9.59, 33.01], [4.02, 11.86, 31.41], [0.82, 11.86, 31.41], [5.61, 9.62, 29.99], [2.47, 11.86, 29.81], [2.63, 9.59, 29.85], [1.04, 11.82, 28.11], [4.53, 12.18, 28.16], [2.48, 9.59, 27.04], [5.51, 11.71, 26.33], [5.4, 9.34, 27.14], [3.21, 11.75, 25.62], [0.73, 16.45, 46.8], [1.86, 14.17, 45.54], [5.42, 16.44, 45.66], [5.3, 14.16, 45.16], [3.47, 16.44, 44.79], [0.6, 16.4, 43.81], [5.72, 14.14, 42.37], [2.5, 16.42, 42.63], [2.62, 14.14, 42.5], [0.86, 16.42, 40.99], [4.07, 16.42, 40.99], [2.44, 14.14, 39.39], [5.67, 16.42, 39.39], [5.65, 14.14, 39.39], [4.07, 16.42, 37.8], [0.86, 16.42, 37.8], [5.65, 14.14, 36.2], [2.46, 16.42, 36.2], [2.44, 14.14, 36.2], [0.86, 16.42, 34.61], [4.07, 16.42, 34.61], [2.44, 14.14, 33.01], [5.67, 16.42, 33.01], [5.65, 14.14, 33.01], [4.07, 16.42, 31.41], [0.86, 16.42, 31.41], [5.66, 14.16, 30.02], [2.46, 16.4, 29.8], [2.56, 14.12, 29.98], [0.72, 16.09, 28.25], [4.04, 16.21, 28.1], [2.5, 14.02, 27.14], [5.68, 16.78, 26.61], [4.98, 14.43, 25.43], [1.05, 17.31, 25.37], [0.6, 2.79, 46.8], [1.72, 0.51, 45.54], [5.28, 2.78, 45.66], [5.17, 0.5, 45.16], [3.34, 2.78, 44.79], [0.47, 2.74, 43.81], [5.59, 0.48, 42.37], [2.36, 2.76, 42.63], [2.48, 0.48, 42.5], [0.73, 2.76, 40.99], [3.94, 2.76, 40.99], [2.31, 0.48, 39.39], [5.54, 2.76, 39.39], [5.52, 0.48, 39.39], [3.94, 2.76, 37.8], [0.73, 2.76, 37.8], [5.52, 0.48, 36.2], [2.33, 2.76, 36.2], [2.31, 0.48, 36.2], [0.73, 2.76, 34.61], [3.94, 2.76, 34.61], [2.31, 0.48, 33.01], [5.54, 2.76, 33.01], [5.52, 0.48, 33.01], [3.94, 2.76, 31.41], [0.73, 2.76, 31.41], [5.55, 0.5, 30.11], [2.39, 2.76, 29.78], [2.37, 0.49, 29.86], [1.07, 2.84, 27.94], [4.44, 3.31, 28.15], [2.42, 0.44, 27.05], [5.61, 2.8, 26.41], [5.26, 0.71, 27.4], [2.94, 2.62, 25.43]], "relaxed_positions_A": [[5.42, 5.33, 6.96], [2.86, 0.17, 7.87], [5.09, 3.42, 7.88], [3.22, 2.35, 7.34], [0.04, 2.18, 9.14], [0.37, 17.98, 8.98], [2.13, 3.02, 9.17], [2.25, 5.28, 9.24], [3.21, 2.27, 11.03], [5.38, 3.02, 10.99], [3.23, 0.01, 11.03], [5.44, 5.32, 11.06], [2.21, 5.33, 12.88], [2.17, 3.04, 12.9], [6.42, 0.0, 12.9], [6.43, 2.26, 12.93], [5.39, 5.29, 14.74], [3.21, 0.0, 14.77], [5.38, 3.04, 14.77], [3.25, 2.3, 14.79], [0.04, 2.3, 16.61], [6.42, 0.0, 16.64], [2.17, 3.04, 16.64], [2.18, 5.29, 16.66], [3.22, 2.26, 18.48], [5.38, 3.04, 18.5], [3.21, 0.0, 18.5], [5.42, 5.33, 18.53], [2.2, 5.31, 20.33], [2.17, 3.01, 20.38], [0.02, 0.01, 20.37], [6.41, 2.28, 20.45], [5.39, 5.29, 22.22], [3.53, 18.19, 22.35], [5.32, 3.04, 22.29], [3.21, 2.27, 22.31], [0.04, 2.24, 24.16], [6.45, 18.19, 23.79], [2.16, 3.24, 24.07], [1.96, 5.41, 24.2], [3.34, 11.4, 6.96], [0.78, 6.25, 7.87], [3.01, 9.49, 7.88], [1.14, 8.42, 7.34], [4.37, 8.26, 9.14], [4.53, 5.83, 8.98], [6.47, 9.09, 9.17], [0.17, 11.36, 9.24], [1.13, 8.34, 11.03], [3.3, 9.09, 10.99], [1.15, 6.08, 11.03], [3.36, 11.4, 11.06], [0.12, 11.41, 12.88], [6.51, 9.11, 12.9], [4.34, 6.07, 12.9], [4.35, 8.33, 12.93], [3.31, 11.37, 14.74], [1.13, 6.07, 14.77], [3.3, 9.11, 14.77], [1.17, 8.37, 14.79], [4.37, 8.37, 16.61], [4.34, 6.07, 16.64], [6.51, 9.11, 16.64], [6.52, 11.37, 16.66], [1.14, 8.33, 18.48], [3.3, 9.11, 18.5], [1.13, 6.07, 18.5], [3.33, 11.41, 18.53], [0.12, 11.42, 20.36], [6.46, 9.14, 20.3], [4.33, 6.06, 20.37], [4.33, 8.31, 20.39], [3.35, 11.33, 22.19], [1.15, 6.07, 22.21], [3.27, 9.07, 22.24], [1.13, 8.38, 22.15], [4.32, 8.39, 24.13], [4.0, 6.15, 23.76], [6.46, 9.13, 23.96], [0.14, 11.37, 24.21], [1.26, 17.47, 6.96], [5.12, 12.32, 7.87], [0.93, 15.57, 7.88], [5.48, 14.5, 7.34], [2.29, 14.33, 9.14], [2.45, 11.91, 8.98], [4.39, 15.16, 9.17], [4.51, 17.43, 9.24], [5.47, 14.41, 11.03], [1.22, 15.17, 10.99], [5.49, 12.16, 11.03], [1.27, 17.47, 11.06], [4.46, 17.48, 12.88], [4.43, 15.18, 12.9], [2.26, 12.15, 12.9], [2.27, 14.4, 12.93], [1.22, 17.44, 14.74], [5.47, 12.15, 14.77], [1.22, 15.18, 14.77], [5.5, 14.44, 14.79], [2.29, 14.44, 16.61], [2.26, 12.15, 16.64], [4.43, 15.18, 16.64], [4.43, 17.44, 16.66], [5.47, 14.4, 18.48], [1.22, 15.18, 18.5], [5.47, 12.15, 18.5], [1.25, 17.48, 18.53], [4.48, 17.48, 20.36], [4.42, 15.19, 20.36], [2.27, 12.15, 20.38], [2.26, 14.4, 20.37], [1.33, 17.44, 22.15], [5.51, 12.12, 22.31], [1.2, 15.18, 22.21], [5.49, 14.42, 22.23], [2.22, 14.45, 24.03], [2.23, 12.17, 23.93], [4.35, 15.14, 24.04], [4.42, 17.36, 24.37], [0.67, 7.36, 46.75], [1.79, 5.08, 45.49], [5.35, 7.34, 45.61], [5.24, 5.07, 45.11], [3.41, 7.35, 44.75], [0.53, 7.31, 43.77], [5.66, 5.04, 42.33], [2.43, 7.33, 42.58], [2.55, 5.05, 42.45], [0.79, 7.32, 40.94], [4.0, 7.32, 40.94], [2.38, 5.05, 39.35], [5.61, 7.32, 39.35], [5.59, 5.05, 39.35], [4.0, 7.32, 37.75], [0.79, 7.32, 37.75], [5.59, 5.05, 36.16], [2.4, 7.32, 36.16], [2.38, 5.05, 36.16], [0.79, 7.32, 34.56], [4.0, 7.32, 34.56], [2.38, 5.05, 32.96], [5.61, 7.32, 32.96], [5.59, 5.05, 32.96], [4.0, 7.32, 31.37], [0.79, 7.32, 31.37], [5.67, 5.05, 30.02], [2.4, 7.31, 29.82], [2.26, 5.0, 30.06], [0.9, 7.18, 28.11], [4.14, 6.97, 28.44], [2.55, 5.06, 27.22], [5.53, 7.25, 26.61], [5.14, 5.26, 25.95], [0.88, 8.4, 25.25], [0.71, 11.91, 46.75], [1.83, 9.63, 45.49], [5.4, 11.9, 45.61], [5.28, 9.62, 45.11], [3.45, 11.9, 44.75], [0.58, 11.86, 43.77], [5.7, 9.6, 42.33], [2.48, 11.88, 42.58], [2.59, 9.6, 42.45], [0.84, 11.88, 40.94], [4.05, 11.88, 40.94], [2.42, 9.6, 39.35], [5.65, 11.88, 39.35], [5.63, 9.6, 39.35], [4.05, 11.88, 37.75], [0.84, 11.88, 37.75], [5.63, 9.6, 36.16], [2.44, 11.88, 36.16], [2.42, 9.6, 36.16], [0.84, 11.88, 34.56], [4.05, 11.88, 34.56], [2.42, 9.6, 32.96], [5.65, 11.88, 32.96], [5.63, 9.6, 32.96], [4.05, 11.88, 31.37], [0.84, 11.88, 31.37], [5.65, 9.65, 29.94], [2.51, 11.87, 29.76], [2.61, 9.6, 29.9], [1.0, 11.83, 28.15], [4.48, 12.13, 28.2], [2.48, 9.59, 27.06], [5.46, 11.67, 26.32], [5.37, 9.33, 27.18], [3.17, 11.77, 25.68], [0.75, 16.47, 46.75], [1.88, 14.18, 45.49], [5.44, 16.45, 45.61], [5.33, 14.18, 45.11], [3.5, 16.46, 44.75], [0.62, 16.42, 43.77], [5.75, 14.15, 42.33], [2.52, 16.44, 42.58], [2.64, 14.16, 42.45], [0.88, 16.43, 40.94], [4.09, 16.43, 40.94], [2.47, 14.16, 39.35], [5.7, 16.43, 39.35], [5.68, 14.16, 39.35], [4.09, 16.43, 37.75], [0.88, 16.43, 37.75], [5.68, 14.16, 36.16], [2.49, 16.43, 36.16], [2.47, 14.16, 36.16], [0.88, 16.43, 34.56], [4.09, 16.43, 34.56], [2.47, 14.16, 32.96], [5.7, 16.43, 32.96], [5.68, 14.16, 32.96], [4.09, 16.43, 31.37], [0.88, 16.43, 31.37], [5.67, 14.16, 29.96], [2.45, 16.41, 29.76], [2.53, 14.13, 30.0], [0.67, 16.14, 28.24], [4.01, 16.21, 28.14], [2.45, 14.03, 27.14], [5.66, 16.8, 26.57], [4.98, 14.39, 25.45], [1.08, 17.39, 25.39], [0.62, 2.81, 46.75], [1.75, 0.52, 45.49], [5.31, 2.79, 45.61], [5.19, 0.51, 45.11], [3.36, 2.79, 44.75], [0.49, 2.75, 43.77], [5.61, 0.49, 42.33], [2.39, 2.78, 42.58], [2.51, 0.5, 42.45], [0.75, 2.77, 40.94], [3.96, 2.77, 40.94], [2.33, 0.49, 39.35], [5.56, 2.77, 39.35], [5.54, 0.49, 39.35], [3.96, 2.77, 37.75], [0.75, 2.77, 37.75], [5.54, 0.49, 36.16], [2.36, 2.77, 36.16], [2.33, 0.49, 36.16], [0.75, 2.77, 34.56], [3.96, 2.77, 34.56], [2.33, 0.49, 32.96], [5.56, 2.77, 32.96], [5.54, 0.49, 32.96], [3.96, 2.77, 31.37], [0.75, 2.77, 31.37], [5.58, 0.51, 30.07], [2.43, 2.77, 29.74], [2.36, 0.5, 29.89], [1.01, 2.87, 28.0], [4.37, 3.26, 28.18], [2.43, 0.47, 27.06], [5.57, 2.8, 26.39], [5.24, 0.74, 27.41], [2.93, 2.65, 25.46]], "largest_force_eV_per_A": 0.039}, "notes_on_the_results": {"warnings": ["The slab of RbHgF₃ carries a field, by which its levels are put 0.14 eV lower at the interface than in its middle. The values are less sure for that.", "RbHgF₃'s bare levels, and so the dipole, are those of its partly filled plane, and may be far from a real surface's. So may the line-up, where the crystals hardly bond.", "In r²SCAN's narrower gaps the two crystals' bands overlap, so charge that passes between them may make the offsets too small.", "The joined cell has rearranged, moving an atom of F in RbHgF₃ by 2.4 Å, and another search could end elsewhere."]}, "run_times": ["structure search with the learned potential PET-MAD and D3 (260 atoms): 1,342 s on 16 vCPUs (AMD EPYC).", "r²SCAN+rVV10 potentials and edges of a bulk crystal in our DFT code, 2 runs (5 to 8 atoms): 4 to 6 s each on 16 vCPUs (AMD EPYC).", "HSE06 band edges of a bulk crystal in our DFT code, 2 runs (5 to 8 atoms): 5 to 15 s each on 16 vCPUs (AMD EPYC).", "r²SCAN+rVV10 relaxation of a slab in our DFT code (260 atoms): 1,050 s on 60 vCPUs (Intel Xeon).", "r²SCAN+rVV10 single point of a slab in our DFT code (260 atoms): 243 s on 60 vCPUs (AMD EPYC).", "r²SCAN+rVV10 relaxation of a slab in our DFT code, 2 runs (120 to 140 atoms): 337 to 427 s each on 16 vCPUs (Intel Xeon).", "r²SCAN+rVV10 single point of a slab in our DFT code, 2 runs (120 to 140 atoms): 162 to 260 s each on 16 vCPUs (AMD EPYC, Intel Xeon)."]}